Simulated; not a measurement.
{"property": "nucleation of a metal on a surface: a small cluster, flat against heaped", "metal": "Al", "atoms": 6, "substrate": "bare MgO(100)", "series": ["Al clusters on bare MgO(100), by the number of atoms", "Clusters of 6 atoms on bare MgO(100), by the metal", "Clusters of 6 Al atoms, by the substrate"], "slab": "The slab was cut from the bulk crystal, with 3 planes, of which the lowest is held. Its back is bare and relaxed. Its cell has 96 atoms.", "method": "Plane-wave PAW DFT, with a dipole correction, a 2×2 k-mesh shifted off Γ and 0.03 eV of Gaussian smearing, from which the energies are extrapolated to none. r²SCAN+rVV10 (cutoff 570 eV) chose the structures. PBEsol (510 eV) and rev-vdW-DF2 (510 eV) relaxed those again wherever they give a value, with no wider search. All are on r²SCAN+rVV10's lattice. HSE06+D3(BJ) (510 eV) gives single points on r²SCAN+rVV10's structures. In the DFT code each final energy had a search for lower electronic states with collinear spins, which doesn't try every magnetic order. There is no spin–orbit, zero-point or thermal term, and no vibrations were calculated. The free atom is in each method's lowest state, which needn't be the real atom's.", "search": "The learned potentials PET-MAD-S v1.6.0 and PET-OMat-S v1.0.0 (with D3) and a third one relaxed 490 random, grown and altered starts, and any that split or came within 4.3 Å of its periodic image was dropped. r²SCAN+rVV10 at 450 eV on a 1×1 k-mesh shifted off Γ began to relax 19 of their low structures, and went on with 6, of which 2 had the full settings. A potential also chose some of the relaxations' steps, but every structure here ends on DFT's own forces (at most 0.06 eV/Å, or 0.08 in the other relaxed methods).", "definitions": "A cluster is heaped if an atom sits on top of others, or stands over 1.2 Å above one and clearly further from the slab, so an upright one counts. Any other is called flat, and can be tilted, puckered or even three-dimensional. Either may be a saddle. One under which a bond of the slab has parted counts apart, as reacted. Reactions, alloying and defects weren't searched for. But for their difference, the energies are of the lower of flat and heaped, and a positive binding is a gain.", "known_errors": "This method missed our own marks against measurements. In r²SCAN+rVV10, dimers' binding on metals had a median error of 47% (0.09 eV; always guessing the measured median gives 34%), too strong in 6 of 14, with the right sign in 10 of 11 changes over 0.1 eV. Lone atoms' binding, nearly all on metals, had a median error of 26% (0.53 eV; always guessing the measured median gives 15%), too strong in 21 of 26, with the right sign in 48 of 62 changes over 0.1 eV. Whether the flat cluster of six is the lower gave the observed wetting in 50 of 59 pairs, and wrongly said 'wets' in 9 and 'does not wet' in 0, while guessing that metals alone are wetted gets 50. No nitride, silica or passivated face was among these. A search of twice the effort from another seed, on 25 random pairs of this sort, ended over 0.1 eV lower for 8 of 129 structures and as much higher for 1 (by at most 1.2 eV, or 11% of that one's binding against free atoms). It found 6 forms that the first hadn't, and missed 3. With a denser mesh (and a metal one layer thicker) or a wider sheet, the binding per atom of 12 clusters of four against free atoms moved by at most 0.09 eV (2%). Heaped less flat moved by at most 0.11 eV (10% of its mean size), but for one case whose new search missed the lowest heap, by 2.0 eV.", "doubts": ["Some of these results are doubtful; see the notes after them."], "energies_eV": {"heaped less flat, for the whole cluster (positive if flat is lower)": {"r²SCAN+rVV10": 0.01, "PBEsol": 0.08, "rev-vdW-DF2": 0.14, "HSE06+D3(BJ)": 0.15}, "binding per atom, against lone adatoms": {"r²SCAN+rVV10": 1.17, "PBEsol": 1.3, "rev-vdW-DF2": 1.13, "HSE06+D3(BJ)": 1.21}, "binding of the last atom, against a lone adatom": {"r²SCAN+rVV10": 1.29, "PBEsol": 1.41, "rev-vdW-DF2": 1.32}, "energy per atom over the bulk metal": {"r²SCAN+rVV10": 1.09, "PBEsol": 1.1, "rev-vdW-DF2": 0.97}, "binding per atom, against free atoms": {"r²SCAN+rVV10": 2.65, "PBEsol": 2.7, "rev-vdW-DF2": 2.37, "HSE06+D3(BJ)": 2.73}, "binding against two clusters, of 4 and 2 atoms": {"r²SCAN+rVV10": 1.09, "PBEsol": 1.28, "rev-vdW-DF2": 1.09, "HSE06+D3(BJ)": 1.22}, "binding against two clusters, of 3 and 3 atoms": {"r²SCAN+rVV10": 2.06, "PBEsol": 2.28, "rev-vdW-DF2": 2.01}}, "agreement_on_the_sign": {"heaped less flat, for the whole cluster (positive if flat is lower)": "too close to tell, as a value is within 0.05 eV of zero", "binding per atom, against lone adatoms": "all 4 methods agree"}, "structures_in_r²SCAN+rVV10": {"surface_cell_ang": [[11.87, 0.0], [0.0, 11.87]], "flat": {"shape": "planar", "raised_atoms": 0, "distances_between_neighbours_ang": [2.74, 2.74, 2.74, 2.74, 2.76, 2.76, 2.86], "each_atom's_nearest_in_the_slab_ang": ["O 1.96", "O 2.04", "O 2.04", "O 1.96", "O 2.04", "O 2.04"], "heights_over_the_clean_slab's_highest_atom_but_H_ang": [1.94, 2.06, 2.06, 1.94, 2.06, 2.06], "largest_move_of_a_slab_atom_but_H_ang": 0.14, "bader_charge_e": 0.58, "atoms'_Hirshfeld_moments_muB": [0.0, -0.2, -0.2, 0.0, 0.2, 0.2], "moment_of_the_cell_muB": 0.0, "highest_filled_and_lowest_empty_level_on_the_mesh_from_the_vacuum_eV": [-4.11, -3.19], "binding_within_the_cluster_lifted_off_and_frozen_eV": 10.73, "binding_of_that_frozen_cluster_to_the_slab_eV": 5.14, "distance_to_its_periodic_image_ang": 6.4, "atoms_from_its_middle_ang": ["Al 0.00 1.43 -0.08", "Al -2.74 1.38 0.04", "Al -2.73 -1.38 0.04", "Al 0.00 -1.43 -0.08", "Al 2.74 -1.38 0.04", "Al 2.73 1.38 0.04"], "nearest_slab_atoms_ang": ["O 0.00 -1.49 -2.04", "O 0.00 1.49 -2.04", "O -2.95 -1.48 -1.99", "O 2.95 1.48 -1.99", "O -2.95 1.48 -1.99", "O 2.95 -1.48 -1.99", "Mg -1.50 0.00 -2.13", "Mg 1.50 0.00 -2.13", "Mg -1.50 3.09 -2.00", "Mg 1.50 -3.09 -2.00", "Mg 1.50 3.09 -2.00", "Mg -1.50 -3.09 -2.00", "Mg -4.52 0.00 -1.98", "Mg 4.52 0.00 -1.98", "Mg -4.48 3.01 -1.99", "Mg 4.48 -3.02 -1.99", "Mg 4.48 3.02 -1.99", "Mg -4.48 -3.02 -1.99"]}, "heaped": {"shape": "three-dimensional", "raised_atoms": 1, "distances_between_neighbours_ang": [2.51, 2.57, 2.65, 2.65, 2.67, 2.69, 2.75, 2.77], "each_atom's_nearest_in_the_slab_ang": ["O 1.99", "O 2.03", "O 1.97", "O 2.00", "O 2.00", "Mg 3.45"], "heights_over_the_clean_slab's_highest_atom_but_H_ang": [2.08, 2.05, 2.02, 2.0, 2.05, 3.5], "largest_move_of_a_slab_atom_but_H_ang": 0.15, "atoms'_Hirshfeld_moments_muB": [0.3, 0.0, -0.3, 0.0, -0.1, 0.1], "moment_of_the_cell_muB": 0.0, "highest_filled_and_lowest_empty_level_on_the_mesh_from_the_vacuum_eV": [-4.36, -3.59], "binding_within_the_cluster_lifted_off_and_frozen_eV": 11.08, "binding_of_that_frozen_cluster_to_the_slab_eV": 4.78, "distance_to_its_periodic_image_ang": 6.5, "atoms_from_its_middle_ang": ["Al 2.98 -1.33 -0.21", "Al 0.03 1.55 -0.23", "Al -2.62 1.65 -0.26", "Al 0.23 -1.21 -0.28", "Al -2.41 -1.03 -0.24", "Al 1.78 0.36 1.22"], "nearest_slab_atoms_ang": ["O -2.73 1.71 -2.23", "O 3.24 -1.25 -2.18", "O 0.25 -1.30 -2.28", "O -2.71 -1.24 -2.20", "O 0.24 1.74 -2.24", "Mg -1.21 0.23 -2.39", "Mg 1.81 0.33 -2.23", "Mg 1.73 -2.86 -2.28", "Mg -1.23 3.32 -2.26", "Mg -1.24 -2.85 -2.26", "Mg -4.30 0.22 -2.26", "Mg -4.25 3.25 -2.26", "Mg 4.73 -2.79 -2.26", "Mg 4.73 0.29 -2.27", "Mg 1.79 3.26 -2.29", "Mg -4.24 -2.78 -2.29"]}}, "states_in_HSE06+D3(BJ)": {"flat": {"moment_of_the_cell_muB": 0.0, "highest_filled_and_lowest_empty_level_on_the_mesh_from_the_vacuum_eV": [-4.19, -3.03]}, "heaped": {"moment_of_the_cell_muB": 0.0, "highest_filled_and_lowest_empty_level_on_the_mesh_from_the_vacuum_eV": [-4.44, -3.41]}, "clean slab": {"band_edges_from_the_vacuum_on_a_2x2_mesh_through_Gamma_eV": [-6.11, -1.22]}, "D3's_part_of_heaped_less_flat_which_can_jump_with_coordination_eV": 0.16}, "lone_adatom": {"binding_against_the_free_atom_eV": {"r²SCAN+rVV10": 1.47, "PBEsol": 1.41, "rev-vdW-DF2": 1.24, "HSE06+D3(BJ)": 1.52}, "in_r²SCAN+rVV10": {"each_atom's_nearest_in_the_slab_ang": ["O 1.88"], "heights_over_the_clean_slab's_highest_atom_but_H_ang": [2.07], "largest_move_of_a_slab_atom_but_H_ang": 0.19, "bader_charge_e": 0.16, "atoms'_Hirshfeld_moments_muB": [0.5], "moment_of_the_cell_muB": 1.0, "highest_filled_and_lowest_empty_level_on_the_mesh_from_the_vacuum_eV": [-3.02, -2.35]}}, "free_atom's_unpaired_electrons": {"r²SCAN+rVV10": 1.0, "PBEsol": 1.0, "rev-vdW-DF2": 1.0, "HSE06+D3(BJ)": 1.0}, "bulk_metal_cohesive_energy_eV": {"r²SCAN+rVV10": 3.74, "PBEsol": 3.81, "rev-vdW-DF2": 3.35}, "clean_slab_in_r²SCAN+rVV10": {"band_edges_from_the_vacuum_on_a_2x2_mesh_through_Gamma_eV": [-5.46, -1.36]}, "other_runs": "Those of the lone adatom, the clean slab and the other references are in this pair's record of two atoms, and each smaller cluster's in its own.", "notes_on_the_results": {"doubts": ["The program questioned the state or energy of the heaped cluster of 5 in r²SCAN+rVV10 (unconfirmed_state)."]}, "run_times": ["relaxations with a learned potential, and not DFT, 5 runs (102 atoms): 1 to 19 s each on one shared H100.", "search for a cluster's structures on the learned potential PET-MAD-S v1.6.0 (102 atoms): 401 s on 8 vCPUs (Intel Xeon).", "search for a cluster's structures on the learned potential PET-OMat-S v1.0.0 (102 atoms): 307 s on 8 vCPUs (Intel Xeon).", "r²SCAN+rVV10 points of a first look at a cluster, in the DFT code, 10 runs (102 atoms): 159 to 810 s each on 8 vCPUs (AMD EPYC, AMD EPYC 9755, Intel Xeon).", "r²SCAN+rVV10 points of a first look at a cluster (first steps chosen on PET-MAD-S v1.6.0, corrected to them), in the DFT code, 6 runs (102 atoms): 219 to 636 s each on 8 vCPUs (AMD EPYC, AMD EPYC 9755, Intel Xeon).", "r²SCAN+rVV10 points of a first look at a cluster (first steps chosen on PET-OMat-S v1.0.0, corrected to them), in the DFT code, 3 runs (102 atoms): 198 to 417 s each on 8 vCPUs (AMD EPYC, Intel Xeon).", "r²SCAN+rVV10 points that relax a cluster (first steps chosen on PET-MAD-S v1.6.0, corrected to them), in the DFT code, 2 runs (102 atoms): 264 to 319 s each on 8 vCPUs (AMD EPYC, AMD EPYC 9755).", "r²SCAN+rVV10 points that relax a cluster (first steps chosen on PET-OMat-S v1.0.0, corrected to them), in the DFT code (102 atoms): 285 s on 8 vCPUs (Intel Xeon).", "r²SCAN+rVV10 points that relax a cluster, in the DFT code, 2 runs (102 atoms): 104 to 179 s each on 8 vCPUs (AMD EPYC).", "r²SCAN+rVV10 points that relax a cluster, with the search for lower states (first steps chosen on PET-MAD-S v1.6.0, corrected to them), in the DFT code, 2 runs (102 atoms): 614 to 1,227 s each on 16 vCPUs (AMD EPYC 9755, Intel Xeon).", "PBEsol points that relax a cluster, with the search for lower states (first steps chosen on PET-MAD-S v1.6.0, corrected to them), in the DFT code, 2 runs (102 atoms): 204 to 324 s each on 16 vCPUs (AMD EPYC, Intel Xeon).", "rev-vdW-DF2 points that relax a cluster, with the search for lower states (first steps chosen on PET-MAD-S v1.6.0, corrected to them), in the DFT code, 2 runs (102 atoms): 263 to 408 s each on 16 vCPUs (AMD EPYC).", "HSE06+D3(BJ) single point of a cluster on its slab, with the search for lower states, in the DFT code, 2 runs (102 atoms): 2,971 to 4,342 s each on 32 vCPUs (Intel Xeon).", "r²SCAN+rVV10 single points of a cluster lifted off its slab, with the search for lower states, in the DFT code, 2 runs (6 atoms): 150 to 483 s each on 8 vCPUs (AMD EPYC, AMD EPYC 9755)."]}